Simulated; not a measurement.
{"formula": "Ag6InO8Cl", "space_group": "Fm-3m", "property": "Bader charges", "method": {"name": "r²SCAN, with Bader's analysis of the density", "program": "our DFT code", "known_error": "In our tests on over 100 crystals, our DFT code's and VASP's mean charges of an element differed by 0.01 e in the median, and by about 0.3 e at most, in perchlorates, where our DFT code's match a calculation with all the electrons."}, "notes": ["A Bader charge is not an oxidation state: in a salt it's usually smaller, and in an alloy it also counts how the atoms share the space.", "Our own script averages the atoms' charges, and gives any maximum of the density on a bond between two like atoms of a non-metal or metalloid to those atoms.", "Electrons between the atoms, as in an electride, count as an atom's unless the density has a maximum there."], "caution": "The crystal's structure or ground state is in some doubt; see the notes after the results.", "structure": {"cell": {"a": 9.816}, "sites": [["Ag", "24d", 0, 0.25, 0.25], ["In", "4a", 0, 0, 0], ["Cl", "4b", 0.5, 0.5, 0.5], ["O", "32f", 0.1366, 0.1366, 0.1366]], "relaxed_in": "r²SCAN", "starting_structure": "a guess, made by putting other elements into another crystal's structure, and relaxing or resizing it with learned potentials"}, "values": {"mean_charges_e": {"Ag": 1.05, "In": 1.97, "Cl": -0.76, "O": -0.94}, "mean_basin_volumes_Å3": {"Ag": 16.7, "In": 12.0, "Cl": 31.7, "O": 11.6}}, "ground_state": {"method": "r²SCAN", "program": "our DFT code", "energy_above_hull_meV_per_atom": 2, "magnetic_order": "none"}, "notes_on_the_results": {"notes": ["The remaining notes are on the crystal's structure and ground state.", "By the formula's charges, there are holes on its Ag or its anions, which r²SCAN may spread too far. So the real crystal may have moments or a gap, as most other salts with such holes do in our calculations."]}, "run_times": {"this_property": ["Our DFT code, r²SCAN single point with Bader charges (16 atoms, 7×7×7 k-mesh): 15 s on 4 vCPUs (Intel Xeon)."]}}